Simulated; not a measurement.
{"material": "P4/nmm WO₃(001) on P2₁/c La₂Si₂O₇(011)", "family": "junctions of semiconductors and insulators", "design": {"substrate": "La2Si2O7", "film": "WO3", "fit": 1}, "method": "One abrupt interface between two stoichiometric slabs in vacuum, at 0 K, with the film strained to the substrate. Indices are on the axes of each space group's standard setting. Each crystal was relaxed beforehand in r²SCAN+rVV10 in VASP. The learned potential PET-MAD ranked its faces and endings, and with D3 chose the arrangement, and but for magnetic metals and some other magnets set the film's thinning and inner displacements and each slab's far face, which DFT holds as they are. r²SCAN+rVV10 in our DFT code (PAW, 480 eV, dipole correction) relaxed up to 6 Å on each side of the interface, and the same atoms of each slab alone, for up to three pairs of endings. The values are those of the pair with the highest work of separation less the cost of its two cuts, which is the potential's less what the bare slabs gain in DFT. Band edges are those of the unstrained bulk crystals in HSE06, plus any spin–orbit shift from r²SCAN in VASP, lined up by the atoms' potentials in each slab's middle, and followed to the interface along any field there.", "check_against_measurements": {"summary": "The valence offsets were compared with published measurements on 103 pairs, whatever face was measured, and the conduction offsets on 40, many of them derived from measured gaps. They were 0.91 and 0.93 eV off (root mean square). Half of the valence offsets were within 0.38 eV, but 19 missed by over 1 eV, and the worst by 3.9 eV. Sorted afterwards, those with a face that is said to be made neutral by a partly filled plane, or with a warning of a field, did no better than predicting no change, and those with a gap of over 6 eV were about 1.2 eV off. The work and the dipole are unchecked. About a fifth of the library was added after this comparison: most of its magnets, ordered alloys and semimetals, every crystal of over 24 atoms, and those with Pr, Nd or a noble gas.", "properties": {"valence offset": {"bar": "missed, with a mean error in a change of 0.92 eV, against a bar of 0.35 and 1.76 for predicting no change", "least_change_taken_as_resolved": "0.95 eV"}, "conduction offset": {"bar": "missed, with a mean error in a change of 0.70 eV, against a bar of 0.35 and 1.42 for predicting no change", "least_change_taken_as_resolved": "0.95 eV"}}}, "warnings": ["Only those faces of La₂Si₂O₇ that have small cells were tried, so it may have one of lower energy.", "Nothing tests how far the two crystals would react in time, or whether this interface could be grown. Other faces, endings or oxygen contents can give very different values."], "caution": "Some of these results are doubtful; see the notes after them.", "substrate": {"formula": "La2Si2O7", "space_group": "P2_1/c", "lattice_lengths_A": [5.424, 8.746, 14.177], "face": "(011)", "cells_in_the_ending": 1, "outer_planes_before_relaxing": "La, La at 0.4 Å, O₂ at 0.9 Å, O₃ at 1.4 Å (the cut goes through a plane of La₂O, and leaves it partly filled, with La)", "on_the_relaxed_bare_face": "each element's outermost atom lies at a depth of 0.0 Å for La, 0.2 Å for O and 1.2 Å for Si", "hse06_gap_eV": 6.95, "r2scan_rvv10_gap_without_spin_orbit_coupling_eV": 5.57, "spin_orbit_coupling_included": true, "bare_ionisation_energy_eV": 5.21, "bare_electron_affinity_eV": -1.74}, "film": {"formula": "WO3", "space_group": "P4/nmm", "lattice_lengths_A": [5.302, 5.302, 3.92], "face": "(001)", "cells_in_the_ending": 1, "outer_planes_before_relaxing": "O, WO₄ at 2.0 Å, W at 2.3 Å (the cut goes through a plane of O₂, and leaves it partly filled, with O)", "on_the_relaxed_bare_face": "each element's outermost atom lies at a depth of 0.0 Å for O and 1.7 Å for W", "note": "The lattice lengths are the unstrained crystal's, and the bare levels the strained film's.", "hse06_gap_eV": 1.66, "r2scan_rvv10_gap_without_spin_orbit_coupling_eV": 0.94, "spin_orbit_coupling_included": true, "bare_ionisation_energy_eV": 8.75, "bare_electron_affinity_eV": 7.09}, "fit": "3 cells of WO₃(001) on 1 of La₂Si₂O₇(011), with [100] along [100], in 85.6 Å² and 276 atoms; the film is strained by +2.3% and −0.8% in the plane and +0.2% along its normal", "values": {"valence_offset_eV": -1.48, "conduction_offset_eV": -6.77, "work_of_separation_J_per_m2": 0.44, "shortest_distance_across_A": 2.5, "interface_dipole_eV": 2.06, "alignment": "staggered (type II), with the lower conduction edge in WO₃ and the higher valence edge in La₂Si₂O₇"}, "standard_errors": {"valence_offset_eV": 0.2, "conduction_offset_eV": 0.2, "interface_dipole_eV": 0.2}, "definitions": {"valence_offset_eV": "The film's valence edge less the substrate's.", "conduction_offset_eV": "The film's conduction edge less the substrate's.", "work_of_separation_J_per_m2": "The energy to part the interface into two relaxed slabs, with the film still strained.", "shortest_distance_across_A": "The shortest distance between an atom of the substrate and one of the film.", "interface_dipole_eV": "How far joining raises the film's levels against the substrate's, from where a common vacuum level puts them.", "standard_errors": "Rough allowances for tied endings, a field in a slab, charge in r²SCAN's bands or a semimetal's gap on the k-mesh. They aren't statistical, and leave out the method's own error."}, "search": ["the learned potential PET-MAD, with D3's dispersion, relaxed 32 placings, and has a work of separation of 0.73 J/m² for this one", "La₂Si₂O₇ ends, before relaxing and in one cell of its face, in La, La at 0.4 Å, O₂ at 0.9 Å, O₃ at 1.4 Å (the cut goes through a plane of La₂O, and leaves it partly filled, with La)", "WO₃ ends, before relaxing and in one cell of its face, in O, WO₄ at 2.0 Å, W at 2.3 Å (the cut goes through a plane of O₂, and leaves it partly filled, with O)"], "other_endings": [], "bonding": "shortest distance across 2.50 Å (O–La, the film's atom first); contacts within 1.17 times their covalent radii and 0.7 Å of both atoms' shortest: O–La 2.3 per nm² at 2.50–2.53 Å", "structure": {"cell_A": [[5.424, 0.0, 0.0], [-0.094, 15.782, 0.0], [0.0, 0.0, 60.48]], "symbols": "La La O O O O O La O Si O O Si O Si Si O O O La O O O O La O O O Si Si O Si O O Si O La O O O O O La La La La O O O O O La O Si O O Si O Si Si O O O La O O O O La O O O Si Si O Si O O Si O La O O O O O La La La La O O O O O La O Si O O Si O Si Si O O O La O O O O La O O O Si Si O Si O O Si O La O O O O O La La O W O O O O W O O W O O O O W O O W O O O O W O O W O O O O W O O W O O O O W O O W O O O O W O O W O O O O W O O W O O O O W O O W O O O O W O O W O O O O W O O W O O O O W O O W O O O O W O O W O O O O W O O W O O O O W O O W O O O O W O O W O O O O W O O W O O O O W O O W O O O O W O", "substrate_atoms": 132, "positions_from_the_learned_potential_A": [[4.16, 8.81, 6.61], [4.36, 2.79, 6.82], [2.6, 10.46, 6.83], [-0.06, 10.71, 7.19], [1.25, 2.45, 7.05], [4.0, 0.8, 7.43], [0.51, 7.66, 7.27], [3.93, 12.67, 7.82], [2.92, 4.25, 8.02], [1.4, 10.67, 7.92], [3.04, 7.55, 8.14], [0.16, 4.46, 8.09], [1.49, 3.54, 8.22], [5.3, 14.54, 8.5], [1.48, 7.85, 8.56], [4.06, 15.57, 8.68], [1.75, 12.05, 8.66], [2.79, 14.56, 8.81], [1.4, 9.43, 8.99], [4.2, 5.78, 9.46], [1.45, 2.93, 9.77], [1.0, 6.94, 9.8], [4.53, 12.32, 9.91], [4.27, 0.71, 10.03], [1.28, 13.65, 10.4], [3.96, 10.02, 10.98], [2.75, 4.85, 11.15], [3.74, 7.36, 11.24], [1.52, 3.78, 11.15], [4.14, 11.61, 11.3], [0.16, 4.64, 11.43], [4.21, 0.27, 11.58], [-0.08, 15.01, 11.93], [2.79, 12.22, 11.96], [3.97, 8.76, 11.97], [2.75, 15.26, 12.01], [1.4, 6.82, 12.13], [-0.04, 11.92, 12.29], [1.87, 2.88, 12.44], [4.5, 1.54, 12.53], [5.34, 8.67, 12.87], [2.75, 8.84, 13.08], [4.08, 3.81, 13.27], [1.36, 0.88, 13.43], [4.07, 13.66, 13.7], [1.35, 10.73, 13.86], [2.68, 5.7, 14.05], [0.09, 5.87, 14.26], [0.93, 13.0, 14.59], [3.55, 11.66, 14.69], [0.04, 2.62, 14.84], [4.02, 7.72, 15.0], [2.58, 15.06, 15.12], [1.45, 5.78, 15.16], [2.63, 2.32, 15.17], [-0.01, 15.32, 15.2], [1.21, 14.27, 15.55], [5.3, 9.88, 15.66], [1.28, 2.92, 15.85], [3.94, 10.74, 15.95], [1.74, 7.15, 15.96], [2.71, 9.69, 16.06], [1.45, 4.51, 16.16], [4.11, 0.99, 16.64], [1.22, 13.83, 17.11], [0.89, 2.11, 17.18], [4.54, 7.59, 17.23], [4.11, 11.64, 17.3], [1.32, 8.71, 17.77], [3.98, 5.18, 18.25], [2.71, 0.0, 18.35], [3.69, 2.54, 18.45], [1.39, 14.73, 18.46], [4.15, 6.77, 18.56], [0.03, 15.59, 18.75], [4.12, 11.21, 18.86], [5.34, 10.16, 19.21], [2.79, 7.38, 19.24], [3.97, 3.91, 19.25], [2.75, 10.42, 19.29], [1.4, 1.97, 19.41], [5.38, 7.08, 19.57], [1.78, 13.81, 19.72], [4.4, 12.47, 19.81], [5.34, 3.82, 20.15], [2.75, 3.99, 20.36], [3.98, 14.75, 20.55], [1.26, 11.81, 20.71], [4.07, 8.82, 20.98], [1.35, 5.88, 21.14], [2.68, 0.85, 21.33], [0.09, 1.02, 21.54], [0.93, 8.15, 21.87], [3.55, 6.81, 21.97], [-0.05, 13.55, 22.12], [4.02, 2.88, 22.28], [2.58, 10.21, 22.4], [1.45, 0.95, 22.43], [2.52, 13.25, 22.42], [-0.0, 10.47, 22.38], [1.21, 9.43, 22.82], [5.27, 5.06, 22.92], [1.19, 13.87, 23.13], [3.91, 5.9, 23.25], [1.68, 2.36, 23.13], [2.68, 4.83, 23.23], [1.38, 15.47, 23.41], [4.08, 11.83, 24.06], [1.09, 9.02, 24.37], [0.81, 13.17, 24.52], [4.45, 2.73, 24.5], [3.98, 6.77, 24.6], [1.24, 3.87, 25.02], [4.09, 0.28, 25.41], [2.53, 10.93, 25.54], [3.56, 13.45, 25.67], [1.26, 9.93, 25.73], [4.03, 1.87, 25.81], [0.02, 10.97, 25.9], [3.94, 6.16, 26.15], [5.26, 5.21, 26.25], [2.52, 2.2, 26.29], [3.97, 14.8, 26.45], [2.5, 5.44, 26.32], [1.45, 12.82, 26.67], [5.14, 2.15, 26.94], [1.43, 8.96, 26.98], [4.16, 7.25, 27.3], [-0.01, 14.71, 27.18], [2.77, 14.97, 27.54], [1.08, 6.93, 27.57], [1.33, 0.87, 27.8], [4.19, 4.3, 53.87], [4.26, 4.27, 52.18], [2.78, 5.63, 51.89], [0.13, 5.65, 51.92], [0.14, 2.95, 51.94], [2.79, 2.98, 51.91], [1.52, 6.9, 51.51], [4.2, 4.29, 49.88], [1.48, 6.92, 49.79], [4.36, 4.27, 48.14], [2.82, 5.58, 47.82], [0.1, 5.63, 47.89], [0.13, 2.96, 47.89], [2.84, 3.0, 47.83], [1.63, 6.9, 47.58], [4.21, 4.29, 45.94], [1.47, 6.93, 45.84], [4.36, 4.27, 44.21], [2.82, 5.58, 43.9], [0.1, 5.63, 43.96], [0.13, 2.96, 43.96], [2.84, 3.0, 43.9], [1.63, 6.9, 43.65], [4.21, 4.29, 42.01], [1.47, 6.93, 41.91], [4.36, 4.27, 40.28], [2.82, 5.58, 39.97], [0.1, 5.63, 40.03], [0.13, 2.96, 40.04], [2.84, 3.0, 39.97], [1.63, 6.9, 39.72], [4.21, 4.29, 38.09], [1.47, 6.93, 37.99], [4.36, 4.27, 36.35], [2.82, 5.58, 36.04], [0.1, 5.63, 36.1], [0.13, 2.96, 36.11], [2.84, 3.0, 36.05], [1.62, 6.91, 35.8], [4.2, 4.29, 34.15], [1.47, 6.92, 34.04], [4.22, 4.27, 32.43], [2.85, 5.59, 32.02], [0.08, 5.59, 32.02], [0.1, 2.99, 32.06], [2.87, 3.0, 32.04], [1.5, 6.9, 31.8], [1.44, 6.89, 30.08], [4.13, 14.82, 53.87], [4.2, 14.79, 52.18], [2.81, 0.37, 51.89], [0.16, 0.38, 51.92], [0.08, 13.47, 51.94], [2.72, 13.5, 51.91], [1.55, 1.64, 51.51], [4.14, 14.81, 49.88], [1.51, 1.66, 49.79], [4.3, 14.79, 48.14], [2.85, 0.32, 47.82], [0.13, 0.37, 47.89], [0.07, 13.48, 47.89], [2.77, 13.52, 47.83], [1.66, 1.64, 47.58], [4.15, 14.81, 45.94], [1.5, 1.67, 45.84], [4.3, 14.79, 44.21], [2.85, 0.32, 43.9], [0.13, 0.37, 43.96], [0.07, 13.48, 43.96], [2.77, 13.52, 43.9], [1.66, 1.64, 43.65], [4.15, 14.81, 42.01], [1.5, 1.67, 41.91], [4.3, 14.79, 40.28], [2.85, 0.32, 39.97], [0.13, 0.37, 40.03], [0.07, 13.48, 40.04], [2.77, 13.52, 39.97], [1.66, 1.64, 39.72], [4.15, 14.81, 38.09], [1.5, 1.67, 37.99], [4.3, 14.79, 36.35], [2.85, 0.32, 36.04], [0.13, 0.37, 36.1], [0.07, 13.48, 36.11], [2.77, 13.52, 36.05], [1.66, 1.64, 35.79], [4.15, 14.79, 34.14], [1.51, 1.65, 34.02], [4.16, 14.78, 32.42], [2.89, 0.33, 32.03], [0.12, 0.33, 32.02], [0.04, 13.52, 32.01], [2.81, 13.53, 32.0], [1.53, 1.63, 31.85], [1.49, 1.68, 30.12], [4.16, 9.56, 53.87], [4.23, 9.53, 52.18], [2.75, 10.89, 51.89], [0.09, 10.91, 51.92], [0.11, 8.21, 51.94], [2.76, 8.24, 51.91], [1.49, 12.16, 51.51], [4.17, 9.55, 49.88], [1.45, 12.18, 49.79], [4.33, 9.53, 48.14], [2.79, 10.84, 47.82], [0.07, 10.9, 47.89], [0.1, 8.22, 47.89], [2.81, 8.26, 47.83], [1.6, 12.16, 47.58], [4.18, 9.55, 45.94], [1.43, 12.19, 45.84], [4.33, 9.53, 44.21], [2.79, 10.84, 43.9], [0.07, 10.9, 43.96], [0.1, 8.22, 43.96], [2.81, 8.26, 43.9], [1.6, 12.16, 43.65], [4.18, 9.55, 42.01], [1.43, 12.19, 41.91], [4.33, 9.53, 40.28], [2.79, 10.84, 39.97], [0.07, 10.9, 40.03], [0.1, 8.22, 40.04], [2.81, 8.26, 39.97], [1.6, 12.16, 39.72], [4.18, 9.55, 38.09], [1.43, 12.19, 37.99], [4.33, 9.53, 36.35], [2.79, 10.84, 36.04], [0.07, 10.9, 36.1], [0.1, 8.22, 36.11], [2.81, 8.26, 36.05], [1.59, 12.16, 35.78], [4.18, 9.58, 34.12], [1.44, 12.18, 34.03], [4.19, 9.55, 32.41], [2.83, 10.85, 31.97], [0.06, 10.86, 31.97], [0.07, 8.27, 32.02], [2.83, 8.27, 32.01], [1.47, 12.16, 31.73], [1.44, 12.24, 30.03]], "relaxed_positions_A": [[4.16, 8.81, 6.61], [4.36, 2.79, 6.82], [2.6, 10.46, 6.83], [-0.06, 10.71, 7.19], [1.25, 2.45, 7.05], [4.0, 0.8, 7.43], [0.51, 7.66, 7.27], [3.93, 12.67, 7.82], [2.92, 4.25, 8.02], [1.4, 10.67, 7.92], [3.04, 7.55, 8.14], [0.16, 4.46, 8.09], [1.49, 3.54, 8.22], [5.3, 14.54, 8.5], [1.48, 7.85, 8.56], [4.06, 15.57, 8.68], [1.75, 12.05, 8.66], [2.79, 14.56, 8.81], [1.4, 9.43, 8.99], [4.2, 5.78, 9.46], [1.45, 2.93, 9.77], [1.0, 6.94, 9.8], [4.53, 12.32, 9.91], [4.27, 0.71, 10.03], [1.28, 13.65, 10.4], [3.96, 10.02, 10.98], [2.75, 4.85, 11.15], [3.74, 7.36, 11.24], [1.52, 3.78, 11.15], [4.14, 11.61, 11.3], [0.16, 4.64, 11.43], [4.21, 0.27, 11.58], [-0.08, 15.01, 11.93], [2.79, 12.22, 11.96], [3.97, 8.76, 11.97], [2.75, 15.26, 12.01], [1.4, 6.82, 12.13], [-0.04, 11.92, 12.29], [1.87, 2.88, 12.44], [4.5, 1.54, 12.53], [5.34, 8.67, 12.87], [2.75, 8.84, 13.08], [4.08, 3.81, 13.27], [1.36, 0.88, 13.43], [4.07, 13.66, 13.7], [1.35, 10.73, 13.86], [2.68, 5.7, 14.05], [0.09, 5.87, 14.26], [0.93, 13.0, 14.59], [3.55, 11.66, 14.69], [0.04, 2.62, 14.84], [4.02, 7.72, 15.0], [2.58, 15.06, 15.12], [1.45, 5.78, 15.16], [2.63, 2.32, 15.17], [-0.01, 15.32, 15.2], [1.21, 14.27, 15.55], [5.3, 9.88, 15.66], [1.28, 2.92, 15.85], [3.94, 10.74, 15.95], [1.74, 7.15, 15.96], [2.71, 9.69, 16.06], [1.45, 4.51, 16.16], [4.11, 0.99, 16.64], [1.22, 13.83, 17.11], [0.89, 2.11, 17.18], [4.54, 7.59, 17.23], [4.11, 11.64, 17.3], [1.32, 8.71, 17.77], [3.98, 5.18, 18.25], [2.71, 0.0, 18.35], [3.69, 2.54, 18.45], [1.39, 14.73, 18.46], [4.15, 6.77, 18.56], [0.03, 15.59, 18.75], [4.12, 11.21, 18.86], [5.34, 10.16, 19.21], [2.79, 7.38, 19.24], [3.97, 3.91, 19.25], [2.75, 10.42, 19.29], [1.4, 1.97, 19.41], [5.38, 7.08, 19.57], [1.78, 13.81, 19.72], [4.4, 12.47, 19.81], [5.34, 3.82, 20.15], [2.75, 3.99, 20.36], [3.98, 14.75, 20.55], [1.26, 11.81, 20.71], [4.07, 8.82, 20.98], [1.35, 5.88, 21.14], [2.68, 0.85, 21.33], [0.09, 1.02, 21.54], [0.93, 8.15, 21.87], [3.55, 6.81, 21.97], [-0.05, 13.55, 22.12], [4.02, 2.88, 22.28], [2.58, 10.21, 22.4], [1.45, 0.95, 22.42], [2.53, 13.26, 22.46], [0.0, 10.47, 22.47], [1.22, 9.41, 22.83], [5.27, 5.06, 22.98], [1.18, 13.89, 23.13], [3.91, 5.91, 23.25], [1.69, 2.36, 23.15], [2.69, 4.84, 23.27], [1.36, 15.48, 23.43], [4.04, 11.89, 23.93], [1.18, 8.95, 24.39], [0.8, 13.16, 24.52], [4.45, 2.72, 24.58], [3.99, 6.79, 24.63], [1.22, 3.91, 24.94], [4.03, 0.26, 25.47], [2.52, 10.91, 25.58], [3.56, 13.41, 25.72], [1.27, 9.88, 25.72], [3.96, 1.87, 25.85], [0.03, 10.93, 25.83], [3.93, 6.18, 26.16], [5.24, 5.24, 26.34], [2.42, 2.2, 26.25], [3.93, 14.78, 26.5], [2.49, 5.47, 26.36], [1.43, 12.85, 26.68], [4.96, 2.1, 27.1], [1.4, 8.98, 27.04], [4.14, 7.29, 27.32], [-0.05, 14.69, 27.25], [2.72, 14.91, 27.59], [1.08, 6.89, 27.6], [1.28, 0.88, 27.76], [4.17, 4.32, 53.84], [4.24, 4.28, 52.15], [2.76, 5.65, 51.87], [0.11, 5.66, 51.89], [0.12, 2.96, 51.91], [2.77, 2.99, 51.88], [1.5, 6.92, 51.48], [4.18, 4.31, 49.85], [1.46, 6.94, 49.76], [4.34, 4.29, 48.11], [2.8, 5.6, 47.8], [0.08, 5.65, 47.86], [0.11, 2.98, 47.86], [2.82, 3.01, 47.8], [1.61, 6.92, 47.55], [4.19, 4.3, 45.91], [1.45, 6.94, 45.81], [4.34, 4.29, 44.18], [2.8, 5.6, 43.87], [0.08, 5.65, 43.93], [0.11, 2.98, 43.93], [2.82, 3.01, 43.87], [1.61, 6.92, 43.62], [4.19, 4.3, 41.98], [1.45, 6.94, 41.89], [4.34, 4.29, 40.25], [2.8, 5.6, 39.94], [0.08, 5.65, 40.0], [0.11, 2.98, 40.01], [2.82, 3.01, 39.94], [1.61, 6.92, 39.69], [4.19, 4.3, 38.06], [1.45, 6.94, 37.96], [4.34, 4.29, 36.32], [2.8, 5.6, 36.01], [0.08, 5.65, 36.07], [0.11, 2.98, 36.08], [2.82, 3.01, 36.02], [1.6, 6.92, 35.78], [4.2, 4.31, 34.17], [1.45, 6.94, 34.03], [4.19, 4.31, 32.45], [2.85, 5.6, 32.07], [0.08, 5.6, 32.05], [0.1, 3.01, 32.05], [2.86, 3.01, 32.06], [1.47, 6.95, 31.81], [1.45, 6.87, 30.09], [4.11, 14.84, 53.84], [4.18, 14.8, 52.15], [2.79, 0.38, 51.87], [0.14, 0.4, 51.89], [0.06, 13.48, 51.91], [2.7, 13.51, 51.88], [1.53, 1.66, 51.48], [4.12, 14.83, 49.85], [1.49, 1.68, 49.76], [4.28, 14.81, 48.11], [2.83, 0.34, 47.8], [0.11, 0.39, 47.86], [0.05, 13.5, 47.86], [2.75, 13.53, 47.8], [1.64, 1.66, 47.55], [4.13, 14.82, 45.91], [1.48, 1.68, 45.81], [4.28, 14.81, 44.18], [2.83, 0.34, 43.87], [0.11, 0.39, 43.93], [0.05, 13.5, 43.93], [2.75, 13.53, 43.87], [1.64, 1.66, 43.62], [4.13, 14.82, 41.98], [1.48, 1.68, 41.89], [4.28, 14.81, 40.25], [2.83, 0.34, 39.94], [0.11, 0.39, 40.0], [0.05, 13.5, 40.01], [2.75, 13.53, 39.94], [1.64, 1.66, 39.69], [4.13, 14.82, 38.06], [1.48, 1.68, 37.96], [4.28, 14.81, 36.32], [2.83, 0.34, 36.01], [0.11, 0.39, 36.07], [0.05, 13.5, 36.08], [2.75, 13.53, 36.02], [1.63, 1.66, 35.78], [4.15, 14.79, 34.14], [1.47, 1.67, 34.04], [4.13, 14.81, 32.41], [2.88, 0.34, 32.06], [0.12, 0.34, 32.02], [0.04, 13.53, 31.98], [2.81, 13.53, 31.97], [1.5, 1.68, 31.83], [1.51, 1.69, 30.11], [4.14, 9.58, 53.84], [4.21, 9.54, 52.15], [2.73, 10.91, 51.87], [0.07, 10.92, 51.89], [0.09, 8.22, 51.91], [2.74, 8.25, 51.88], [1.47, 12.18, 51.48], [4.15, 9.57, 49.85], [1.43, 12.2, 49.76], [4.31, 9.55, 48.11], [2.77, 10.86, 47.8], [0.05, 10.91, 47.86], [0.08, 8.24, 47.86], [2.79, 8.27, 47.8], [1.58, 12.18, 47.55], [4.16, 9.56, 45.91], [1.41, 12.2, 45.81], [4.31, 9.55, 44.18], [2.77, 10.86, 43.87], [0.05, 10.91, 43.93], [0.08, 8.24, 43.93], [2.79, 8.27, 43.87], [1.58, 12.18, 43.62], [4.16, 9.56, 41.98], [1.41, 12.2, 41.89], [4.31, 9.55, 40.25], [2.77, 10.86, 39.94], [0.05, 10.91, 40.0], [0.08, 8.24, 40.01], [2.79, 8.27, 39.94], [1.58, 12.18, 39.69], [4.16, 9.56, 38.06], [1.41, 12.2, 37.96], [4.31, 9.55, 36.32], [2.77, 10.86, 36.01], [0.05, 10.91, 36.07], [0.08, 8.24, 36.08], [2.79, 8.27, 36.02], [1.57, 12.18, 35.75], [4.17, 9.6, 34.12], [1.42, 12.19, 34.01], [4.16, 9.59, 32.4], [2.82, 10.86, 31.97], [0.06, 10.86, 31.95], [0.07, 8.27, 32.02], [2.83, 8.27, 32.02], [1.43, 12.21, 31.68], [1.43, 12.23, 29.98]], "largest_force_eV_per_A": 0.061}, "notes_on_the_results": {"warnings": ["The slab of La₂Si₂O₇ carries a field, by which its levels are put 0.12 eV higher at the interface than in its middle. The values are less sure for that.", "Alone, the slab of La₂Si₂O₇ has states deep in its gap, as a face that isn't fully reconstructed does. Its bare levels, the dipole and the work may therefore be far from a real surface's, and so may the line-up where the crystals hardly bond.", "WO₃'s bare levels, and so the dipole, are those of its partly filled plane, and may be far from a real surface's. So may the line-up, where the crystals hardly bond.", "In r²SCAN's narrower gaps the two crystals' bands overlap, so charge that passes between them may make the offsets too small."]}, "run_times": ["structure search with the learned potential PET-MAD and D3 (276 atoms): 1,311 s on 16 vCPUs (AMD EPYC).", "r²SCAN+rVV10 potentials and edges of a bulk crystal in our DFT code, 2 runs (8 to 44 atoms): 8 to 11 s each on 16 vCPUs (AMD EPYC, Intel Xeon).", "HSE06 band edges of a bulk crystal in our DFT code (44 atoms): 19 s on 60 vCPUs (AMD EPYC).", "HSE06 band edges of a bulk crystal in our DFT code (8 atoms): 5 s on 16 vCPUs (AMD EPYC).", "r²SCAN+rVV10 relaxation of a slab in our DFT code, 3 runs (132 to 276 atoms): 195 to 3,603 s each on 16 vCPUs (AMD EPYC, Intel Xeon).", "r²SCAN+rVV10 single point of a slab in our DFT code, 3 runs (132 to 276 atoms): 68 to 501 s each on 16 vCPUs (AMD EPYC)."]}